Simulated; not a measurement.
{"formula": "Zr2Mn3Ge", "space_group": "P6_3/mmc", "property": "a calculation that gave no result", "of": {"calculation": "magnetocrystalline anisotropy", "settings": {"functional": "r2SCAN", "self-consistent": false}}, "method": {"name": "magnetocrystalline anisotropy, for the crystal as relaxed in r²SCAN", "program": "dft"}, "notes": ["The remaining notes are on the crystal's structure and ground state.", "r²SCAN can give a metal moments that are too large, or that the real one lacks, and can choose the wrong order.", "r²SCAN's large moments on Mn made several metals' volumes over 5% too large in our tests."], "caution": "The crystal's structure or ground state is in some doubt; see the notes after the results.", "structure": {"cell": {"a": 5.292, "c": 8.311}, "sites": [["Zr", "4f", "1/3", "2/3", 0.0552], ["Mn", "6h", 0.8291, 0.6582, 0.25], ["Ge", "2a", 0, 0, 0]], "relaxed_in": "r²SCAN", "starting_structure": "a guess, made by putting other elements into another crystal's structure, and relaxing or resizing it with learned potentials"}, "ground_state": {"method": "r²SCAN", "program": "dft", "energy_above_hull_meV_per_atom": 63, "magnetic_order": "antiferromagnetic"}, "notes_on_the_results": {"notes": ["The anisotropy is not settled, since the spins' response to spin–orbit coupling comes out unstable. An unstable response may be the method's fault, or the calculated collinear order may be no minimum.", "The remaining notes are on the crystal's structure and ground state.", "In its magnetic order, a distortion strains the crystal by up to 0.4% and shifts atoms by up to 0.04 Å, which is averaged out in the structure that is given."]}, "run_times": {"this_calculation": ["r²SCAN single point with force-theorem magnetic anisotropy, stopped by an error, 3 runs (24 atoms, 108 k-points, spin-polarised): 67 s to 4.2 min each on 16 vCPUs, summing to 8.1 min."]}}